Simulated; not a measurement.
{"formula": "NbPdPt2", "space_group": "Pmmn", "property": "Bader charges", "method": {"name": "r²SCAN, with Bader's analysis of the density", "program": "our DFT code", "known_error": "In our tests on over 100 crystals, our DFT code's and VASP's mean charges of an element differed by 0.01 e in the median, and by about 0.3 e at most, in perchlorates, where our DFT code's match a calculation with all the electrons."}, "notes": ["A Bader charge is not an oxidation state: in a salt it's usually smaller, and in an alloy it also counts how the atoms share the space.", "Our own script averages the atoms' charges, and gives any maximum of the density on a bond between two like atoms of a non-metal or metalloid to those atoms.", "Electrons between the atoms, as in an electride, count as an atom's unless the density has a maximum there.", "The values leave out spin–orbit coupling."], "structure": {"origin_choice": 2, "cell": {"a": 4.575, "b": 5.555, "c": 4.877}, "sites": [["Nb", "2a", 0.25, 0.25, 0.1623], ["Pd", "2b", 0.25, 0.75, 0.167], ["Pt", "4e", 0.25, 0.0005, 0.6719]], "relaxed_in": "r²SCAN", "starting_structure": "a guess, made by putting other elements into another crystal's structure, and relaxing or resizing it with learned potentials"}, "values": {"mean_charges_e": {"Nb": 1.67, "Pd": -0.28, "Pt": -0.69}, "mean_basin_volumes_Å3": {"Nb": 11.9, "Pd": 14.8, "Pt": 17.6}}, "ground_state": {"method": "r²SCAN", "program": "our DFT code", "energy_above_hull_meV_per_atom": 0, "magnetic_order": "none"}, "run_times": {"this_property": ["Our DFT code, r²SCAN single point with Bader charges (8 atoms, 756 k-points): 30 s on 4 vCPUs (AMD EPYC)."]}}